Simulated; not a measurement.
{"series": "Clusters of 5 atoms on Al(111)", "what_changes": "the metal", "about": "These values are gathered from the members' own records, and the series may have further members that aren't given here. A pair of members is compared in the methods that have both. The methods disagree on it if two put it in opposite orders, each by more than any stated margin, and it's otherwise too close to tell if one is within that margin. Signs are counted likewise. A percentage is null where the mean size is within the margin. Agreement between methods doesn't show that they're right.", "quantities": [{"quantity": "heaped less flat, for the whole cluster (positive if flat is lower), in eV", "methods_and_checks": ["Slab DFT in our DFT code, on the lowest flat and heaped clusters that a search with learned potentials and DFT found. Each semilocal method relaxed those, and any hybrid's or VASP's values are single points. A positive binding is a gain. One that breaks or much stretches a bond of the slab counts as reacted, and is used only where no other was found, or where most clusters react. A cluster is heaped if an atom sits on top of others, or stands over 1.2 Å above one and clearly further from the slab, so an upright one counts. Any other is called flat, and can be tilted, puckered or even three-dimensional. Either may be a saddle. This method missed our own marks against measurements. In r²SCAN+rVV10, dimers' binding on metals had a median error of 47% (0.09 eV; always guessing the measured median gives 34%), too strong in 6 of 14, with the right sign in 10 of 11 changes over 0.1 eV. Lone atoms' binding, nearly all on metals, had a median error of 26% (0.53 eV; always guessing the measured median gives 15%), too strong in 21 of 26, with the right sign in 48 of 62 changes over 0.1 eV. Whether the flat cluster of six is the lower gave the observed wetting in 50 of 59 pairs, and wrongly said 'wets' in 9 and 'does not wet' in 0, while guessing that metals alone are wetted gets 50. No nitride, silica or passivated face was among these. The search can miss a form's lowest cluster, and the slab, its mesh or a sheet's cell can be too small. A search of twice the effort from another seed, on 25 random pairs whose surface mostly stays intact, ended over 0.1 eV lower for 8 of 129 structures and as much higher for 1 (by at most 1.2 eV, or 11% of that one's binding against free atoms). It found 6 forms that the first hadn't, and missed 3. With a denser mesh (and a metal one layer thicker) or a wider sheet, the binding per atom of 12 clusters of four against free atoms moved by at most 0.09 eV (2%). Heaped less flat moved by at most 0.11 eV (10% of its mean size), but for one case whose new search missed the lowest heap, by 2.0 eV."], "members": [{"member": "Ag", "r²SCAN+rVV10": 0.46, "RPBE": 0.39, "PBEsol": 0.58}, {"member": "Al", "r²SCAN+rVV10": 0.48, "RPBE": 0.35, "PBEsol": 0.44}, {"member": "Au", "note": "Its own record lists doubts.", "r²SCAN+rVV10": 0.56, "RPBE": 0.47, "PBEsol": 0.67}, {"member": "Bi", "r²SCAN+rVV10": 0.47, "RPBE": 0.42, "PBEsol": 0.53}, {"member": "Co", "note": "A reacted structure lies 1.7 eV lower in r²SCAN+rVV10. Its own record lists doubts.", "r²SCAN+rVV10": 0.54, "RPBE": 0.57}, {"member": "Cu", "r²SCAN+rVV10": 0.86, "RPBE": 0.75, "PBEsol": 0.89}, {"member": "In", "note": "Its own record lists doubts.", "r²SCAN+rVV10": 0.42, "RPBE": 0.36, "PBEsol": 0.43}, {"member": "Mg", "r²SCAN+rVV10": 0.43, "RPBE": 0.3, "PBEsol": 0.43}, {"member": "Mn", "note": "Its own record lists doubts.", "r²SCAN+rVV10": 0.5, "RPBE": 0.32, "PBEsol": 0.22}, {"member": "Mo", "note": "A reacted structure lies 2.4 eV lower in r²SCAN+rVV10. Its own record lists doubts.", "r²SCAN+rVV10": 0.11, "PBEsol": 0.02}, {"member": "Nb", "note": "A reacted structure lies 2.2 eV lower in r²SCAN+rVV10. Its own record lists doubts.", "r²SCAN+rVV10": 0.33, "RPBE": 0.19, "PBEsol": 0.27}, {"member": "Ni", "note": "A reacted structure lies 3.5 eV lower in r²SCAN+rVV10. Its own record lists doubts.", "r²SCAN+rVV10": 1.35}, {"member": "Pd", "note": "A reacted structure lies 1.2 eV lower in r²SCAN+rVV10. Its own record lists doubts.", "r²SCAN+rVV10": 1.41, "RPBE": 1.31, "PBEsol": 1.42}, {"member": "Pt", "note": "A reacted structure lies 3.2 eV lower in r²SCAN+rVV10. Its own record lists doubts.", "r²SCAN+rVV10": 1.6, "RPBE": 1.53, "PBEsol": 1.7}, {"member": "Sb", "r²SCAN+rVV10": 0.39, "RPBE": 0.3}, {"member": "Ta", "note": "A reacted structure lies 3.0 eV lower in r²SCAN+rVV10. Its own record lists doubts.", "r²SCAN+rVV10": 0.05, "PBEsol": 0.03}, {"member": "Ti", "note": "A reacted structure lies 2.6 eV lower in r²SCAN+rVV10. Its own record lists doubts.", "r²SCAN+rVV10": 0.45, "RPBE": 0.46, "PBEsol": 0.58}, {"member": "W", "note": "A reacted structure lies 4.6 eV lower in r²SCAN+rVV10. Its own record lists doubts.", "r²SCAN+rVV10": 0.09, "RPBE": -0.03, "PBEsol": 0.08}, {"member": "Zn", "note": "Its own record lists doubts.", "r²SCAN+rVV10": 0.4, "RPBE": 0.23, "PBEsol": 0.4}], "agreement": {"margin": 0.05, "RPBE against r²SCAN+rVV10": {"on_each_member's_sign": {"agree": 15, "disagree": 0, "too_close_to_tell": 1}, "on_each_pair's_order": {"agree": 86, "disagree": 0, "too_close_to_tell": 34}, "mean_difference": -0.0919, "mean_absolute_difference_as_percent_of_the_mean_size": 16.5, "mean_absolute_difference_in_changes_between_members_as_percent_of_their_mean_size": 17.6}, "PBEsol against r²SCAN+rVV10": {"on_each_member's_sign": {"agree": 14, "disagree": 0, "too_close_to_tell": 2}, "on_each_pair's_order": {"agree": 90, "disagree": 3, "too_close_to_tell": 27}, "mean_difference": 0.00437, "mean_absolute_difference_as_percent_of_the_mean_size": 12.4, "mean_absolute_difference_in_changes_between_members_as_percent_of_their_mean_size": 24.7}}}, {"quantity": "binding per atom, against lone adatoms, in eV", "methods_and_checks": ["Slab DFT in our DFT code, on the lowest flat and heaped clusters that a search with learned potentials and DFT found. Each semilocal method relaxed those, and any hybrid's or VASP's values are single points. A positive binding is a gain. One that breaks or much stretches a bond of the slab counts as reacted, and is used only where no other was found, or where most clusters react. A cluster is heaped if an atom sits on top of others, or stands over 1.2 Å above one and clearly further from the slab, so an upright one counts. Any other is called flat, and can be tilted, puckered or even three-dimensional. Either may be a saddle. This method missed our own marks against measurements. In r²SCAN+rVV10, dimers' binding on metals had a median error of 47% (0.09 eV; always guessing the measured median gives 34%), too strong in 6 of 14, with the right sign in 10 of 11 changes over 0.1 eV. Lone atoms' binding, nearly all on metals, had a median error of 26% (0.53 eV; always guessing the measured median gives 15%), too strong in 21 of 26, with the right sign in 48 of 62 changes over 0.1 eV. Whether the flat cluster of six is the lower gave the observed wetting in 50 of 59 pairs, and wrongly said 'wets' in 9 and 'does not wet' in 0, while guessing that metals alone are wetted gets 50. No nitride, silica or passivated face was among these. The search can miss a form's lowest cluster, and the slab, its mesh or a sheet's cell can be too small. A search of twice the effort from another seed, on 25 random pairs whose surface mostly stays intact, ended over 0.1 eV lower for 8 of 129 structures and as much higher for 1 (by at most 1.2 eV, or 11% of that one's binding against free atoms). It found 6 forms that the first hadn't, and missed 3. With a denser mesh (and a metal one layer thicker) or a wider sheet, the binding per atom of 12 clusters of four against free atoms moved by at most 0.09 eV (2%). Heaped less flat moved by at most 0.11 eV (10% of its mean size), but for one case whose new search missed the lowest heap, by 2.0 eV."], "members": [{"member": "Ag", "r²SCAN+rVV10": 0.36, "RPBE": 0.19, "PBEsol": 0.33}, {"member": "Al", "r²SCAN+rVV10": 0.49, "RPBE": 0.41, "PBEsol": 0.46}, {"member": "Au", "note": "Its own record lists doubts.", "r²SCAN+rVV10": 0.17, "RPBE": 0.01, "PBEsol": 0.17}, {"member": "Bi", "r²SCAN+rVV10": -0.11, "RPBE": -0.15, "PBEsol": -0.08}, {"member": "Co", "note": "A reacted structure lies 1.7 eV lower in r²SCAN+rVV10. Its own record lists doubts.", "r²SCAN+rVV10": 0.73, "RPBE": 0.5}, {"member": "Cu", "r²SCAN+rVV10": 0.54, "RPBE": 0.36, "PBEsol": 0.5}, {"member": "In", "note": "Its own record lists doubts.", "r²SCAN+rVV10": 0.23, "RPBE": 0.12, "PBEsol": 0.23}, {"member": "Mg", "r²SCAN+rVV10": 0.33, "RPBE": 0.3, "PBEsol": 0.31}, {"member": "Mn", "note": "Its own record lists doubts.", "r²SCAN+rVV10": 0.54, "RPBE": 0.57, "PBEsol": 0.78}, {"member": "Mo", "note": "A reacted structure lies 2.4 eV lower in r²SCAN+rVV10. Its own record lists doubts.", "r²SCAN+rVV10": 1.44, "RPBE": 1.39, "PBEsol": 1.6}, {"member": "Nb", "note": "A reacted structure lies 2.2 eV lower in r²SCAN+rVV10. Its own record lists doubts.", "r²SCAN+rVV10": 1.54, "RPBE": 1.46, "PBEsol": 1.65}, {"member": "Ni", "note": "A reacted structure lies 3.5 eV lower in r²SCAN+rVV10. Its own record lists doubts.", "r²SCAN+rVV10": 0.51}, {"member": "Pd", "note": "A reacted structure lies 1.2 eV lower in r²SCAN+rVV10. Its own record lists doubts.", "r²SCAN+rVV10": 0.22, "RPBE": 0.08, "PBEsol": 0.22}, {"member": "Pt", "note": "A reacted structure lies 3.2 eV lower in r²SCAN+rVV10. Its own record lists doubts.", "r²SCAN+rVV10": 0.14, "RPBE": 0.0, "PBEsol": 0.19}, {"member": "Sb", "r²SCAN+rVV10": -0.2, "RPBE": -0.24, "PBEsol": -0.16}, {"member": "Ta", "note": "A reacted structure lies 3.0 eV lower in r²SCAN+rVV10. Its own record lists doubts.", "r²SCAN+rVV10": 1.99, "PBEsol": 1.94}, {"member": "Ti", "note": "A reacted structure lies 2.6 eV lower in r²SCAN+rVV10. Its own record lists doubts.", "r²SCAN+rVV10": 0.91, "RPBE": 0.98, "PBEsol": 1.14}, {"member": "W", "note": "A reacted structure lies 4.6 eV lower in r²SCAN+rVV10. Its own record lists doubts.", "r²SCAN+rVV10": 2.12, "RPBE": 1.89, "PBEsol": 2.08}, {"member": "Zn", "note": "Its own record lists doubts.", "r²SCAN+rVV10": 0.39, "RPBE": 0.21, "PBEsol": 0.36}], "agreement": {"margin": 0.04, "RPBE against r²SCAN+rVV10": {"on_each_member's_sign": {"agree": 15, "disagree": 0, "too_close_to_tell": 2}, "on_each_pair's_order": {"agree": 128, "disagree": 3, "too_close_to_tell": 5}, "mean_difference": -0.104, "mean_absolute_difference_as_percent_of_the_mean_size": 18.7, "mean_absolute_difference_in_changes_between_members_as_percent_of_their_mean_size": 15.2}, "PBEsol against r²SCAN+rVV10": {"on_each_member's_sign": {"agree": 17, "disagree": 0}, "on_each_pair's_order": {"agree": 128, "disagree": 0, "too_close_to_tell": 8}, "mean_difference": 0.0365, "mean_absolute_difference_as_percent_of_the_mean_size": 9.4, "mean_absolute_difference_in_changes_between_members_as_percent_of_their_mean_size": 12.9}}}, {"quantity": "energy per atom over the bulk metal, in eV", "methods_and_checks": ["Slab DFT in our DFT code, on the lowest flat and heaped clusters that a search with learned potentials and DFT found. Each semilocal method relaxed those, and any hybrid's or VASP's values are single points. A positive binding is a gain. One that breaks or much stretches a bond of the slab counts as reacted, and is used only where no other was found, or where most clusters react. A cluster is heaped if an atom sits on top of others, or stands over 1.2 Å above one and clearly further from the slab, so an upright one counts. Any other is called flat, and can be tilted, puckered or even three-dimensional. Either may be a saddle. This method missed our own marks against measurements. In r²SCAN+rVV10, dimers' binding on metals had a median error of 47% (0.09 eV; always guessing the measured median gives 34%), too strong in 6 of 14, with the right sign in 10 of 11 changes over 0.1 eV. Lone atoms' binding, nearly all on metals, had a median error of 26% (0.53 eV; always guessing the measured median gives 15%), too strong in 21 of 26, with the right sign in 48 of 62 changes over 0.1 eV. Whether the flat cluster of six is the lower gave the observed wetting in 50 of 59 pairs, and wrongly said 'wets' in 9 and 'does not wet' in 0, while guessing that metals alone are wetted gets 50. No nitride, silica or passivated face was among these. The search can miss a form's lowest cluster, and the slab, its mesh or a sheet's cell can be too small. A search of twice the effort from another seed, on 25 random pairs whose surface mostly stays intact, ended over 0.1 eV lower for 8 of 129 structures and as much higher for 1 (by at most 1.2 eV, or 11% of that one's binding against free atoms). It found 6 forms that the first hadn't, and missed 3. With a denser mesh (and a metal one layer thicker) or a wider sheet, the binding per atom of 12 clusters of four against free atoms moved by at most 0.09 eV (2%). Heaped less flat moved by at most 0.11 eV (10% of its mean size), but for one case whose new search missed the lowest heap, by 2.0 eV."], "members": [{"member": "Ag", "r²SCAN+rVV10": 0.42, "RPBE": 0.07, "PBEsol": 0.25}, {"member": "Al", "r²SCAN+rVV10": 0.39, "RPBE": 0.3, "PBEsol": 0.37}, {"member": "Au", "note": "Its own record lists doubts.", "r²SCAN+rVV10": -0.05, "RPBE": -0.43, "PBEsol": -0.21}, {"member": "Co", "note": "A reacted structure lies 1.7 eV lower in r²SCAN+rVV10. Its own record lists doubts.", "r²SCAN+rVV10": 1.0, "RPBE": 0.73}, {"member": "Cu", "r²SCAN+rVV10": 0.51, "RPBE": 0.23, "PBEsol": 0.42}, {"member": "Mg", "r²SCAN+rVV10": 0.26, "RPBE": 0.23, "PBEsol": 0.21}, {"member": "Mo", "note": "A reacted structure lies 2.4 eV lower in r²SCAN+rVV10. Its own record lists doubts.", "r²SCAN+rVV10": 1.96, "RPBE": 1.61, "PBEsol": 1.87}, {"member": "Nb", "note": "A reacted structure lies 2.2 eV lower in r²SCAN+rVV10. Its own record lists doubts.", "r²SCAN+rVV10": 1.57, "RPBE": 1.33, "PBEsol": 1.53}, {"member": "Ni", "note": "A reacted structure lies 3.5 eV lower in r²SCAN+rVV10. Its own record lists doubts.", "r²SCAN+rVV10": 0.47}, {"member": "Pd", "note": "A reacted structure lies 1.2 eV lower in r²SCAN+rVV10. Its own record lists doubts.", "r²SCAN+rVV10": -0.37, "RPBE": -0.7, "PBEsol": -0.45}, {"member": "Pt", "note": "A reacted structure lies 3.2 eV lower in r²SCAN+rVV10. Its own record lists doubts.", "r²SCAN+rVV10": -0.45, "RPBE": -0.81, "PBEsol": -0.5}, {"member": "Ta", "note": "A reacted structure lies 3.0 eV lower in r²SCAN+rVV10. Its own record lists doubts.", "r²SCAN+rVV10": 2.02, "PBEsol": 1.9}, {"member": "Ti", "note": "A reacted structure lies 2.6 eV lower in r²SCAN+rVV10. Its own record lists doubts.", "r²SCAN+rVV10": 1.01, "RPBE": 0.86, "PBEsol": 0.98}, {"member": "W", "note": "A reacted structure lies 4.6 eV lower in r²SCAN+rVV10. Its own record lists doubts.", "r²SCAN+rVV10": 2.58, "RPBE": 2.14, "PBEsol": 2.4}, {"member": "Zn", "note": "Its own record lists doubts.", "r²SCAN+rVV10": 0.34, "RPBE": 0.11, "PBEsol": 0.26}], "agreement": {"margin": 0.04, "RPBE against r²SCAN+rVV10": {"on_each_member's_sign": {"agree": 13, "disagree": 0}, "on_each_pair's_order": {"agree": 71, "disagree": 3, "too_close_to_tell": 4}, "mean_difference": -0.269, "mean_absolute_difference_as_percent_of_the_mean_size": 32.1, "mean_absolute_difference_in_changes_between_members_as_percent_of_their_mean_size": 13.5}, "PBEsol against r²SCAN+rVV10": {"on_each_member's_sign": {"agree": 13, "disagree": 0}, "on_each_pair's_order": {"agree": 74, "disagree": 0, "too_close_to_tell": 4}, "mean_difference": -0.0892, "mean_absolute_difference_as_percent_of_the_mean_size": 9.7, "mean_absolute_difference_in_changes_between_members_as_percent_of_their_mean_size": 5.6}}}]}